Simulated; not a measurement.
{"capacitor": "A film of polar (Pca2₁) HfO₂ (111), 6 cation planes thick, at the polar bulk's lattice, between Ru(0001) electrodes, polarised upwards, with one O vacancy just under cation plane 2 (by its place in the cubic fluorite), on a site that is threefold in the bulk", "model": "It's a periodic stack at 0 K, which starts as one domain with abrupt, coherent interfaces, though the search may move their outermost anions. One slab of the electrode joins the film's top to the next image's bottom, which shorts the capacitor. The cell's area is 44.9 Å², each plane has 4 of the film's cations, and the electrodes are strained onto it. Unless a change is named, the film starts stoichiometric, with each face ending in a whole plane of O, one for each outermost cation. Its polar axis is at about 55° to its normal. Polarisation is counted from the cubic fluorite's, with every O kept between its two planes of cations.", "method": "Plane-wave PAW DFT in VASP 6.6.1 at 520 eV, with 4 irreducible k-points, Gaussian smearing of 0.15 eV and no spin. For each face the learned potential PET-MAD proposed structures, from a basin-hopping search of the registry and the outermost atoms' places, at one orientation of the electrode. Where it found several low ones, they were ranked by three DFT steps each, in a film of 4 cation planes whose middle was held as in the bulk. The whole stack's atoms and its third cell vector were then relaxed in r²SCAN+rVV10, with PET-MAD proposing the steps. Every other method is a single point on that structure. In that relaxed stack PET-MAD tried 2 anions to take. After three DFT steps its best starts had 0.00 eV, 0.82 eV and 0.95 eV (from the unrelaxed site) over the one that was relaxed in r²SCAN+rVV10, as a neutral cell. The defect repeats every 45 Å² (2.2×10¹⁴ cm⁻²), with its nearest image 7.1 Å away. A defect can trade electrons with the electrodes, and a charged one is then a sheet of charge, which can cost more than a dilute one would. The O goes to O₂ at 0 K, with no zero-point energy or correction of the molecule's binding. Where atoms took each other's sites, the defect is given where it ended. The emptied site is carried with the cation planes beside it. The bands' shifts are those of the electrostatic potential at the cations. A barrier is the distance from the Fermi level to the film's band edge, extrapolated to its outermost cations along the straight line of the electrostatic potential at its middle's atoms, whose slope is the field. In a polar (001) fluorite that line is fitted with a tail from each face, which falls to 31% a plane, so its field is the one that the middle would have without the faces' distortions. r²SCAN+rVV10's edges are those of a crystal that repeats the film's middle, on a Γ-centred mesh and without spin–orbit coupling. A layer's offset is null where it lacks a fifth or more of the bulk's anions.", "known_errors": "These energies have no measured values to be checked against. Faces of nearly the same energy can have very different barriers, and the search can miss a lower one. Between HfO₂, Hf₀.₅Zr₀.₅O₂ and ZrO₂ on one electrode, beyond the usual shift between those films, 30% of the barriers differed by over 0.25 eV (14% of their mean), and the worst by 2.5 eV, which can reverse the change on switching. So such a difference may come from the face that was found, and not from the film or electrode.", "numerical_checks": "The relaxation took 6 DFT points, and left a largest force of 0.014 eV/Å. A single point with spin ended with no moment over 0.05 µB.", "doubts": ["Some of these results are doubtful; see the notes after them."], "the_film's_bulk": {"lattice": "stress-free", "atoms_in_its_cell": 12, "that_cell's_r²SCAN+rVV10_edges_A": [5.221, 5.012, 5.035], "angles_deg": [90.0, 90.0, 90.0], "gaps_eV": {"r²SCAN+rVV10": 4.95, "PBEsol": 4.36, "LDA": 4.28, "RPBE": 4.54, "TASK": 5.82, "HSE06": 6.12}, "the_polar_phase's_r²SCAN+rVV10_polarisation_across_the_film_uC_per_cm2": 32.0, "its_PBEsol_optical_permittivity": 5.09}, "the_electrodes": {"crystal": "hcp Ru", "face": "Ru(0001)", "r²SCAN+rVV10_bulk_a_b_c_A": [2.699, 2.699, 4.255], "principal_strains_to_fit_the_film_percent": [2.1, -0.5], "atomic_planes": 6, "atoms_in_its_first_plane": {"Ru": 7}}, "energy_to_make_it_eV": {"r²SCAN+rVV10": 5.37, "PBEsol": 4.88, "LDA": 5.3, "RPBE": 4.44, "the_methods_agree_in_sign": "yes", "PBEsol_on_a_finer_k-mesh": 4.85}, "without_the_defect": {"outcome": "It stays polar, with 108% of the bulk's polarisation across its middle.", "r²SCAN+rVV10_barriers_at_the_bottom_and_top_eV": {"for_electrons": [2.12, 2.32], "for_holes": [2.83, 2.62]}, "r²SCAN+rVV10_upward_field_MV_per_cm": 1.4}, "r²SCAN+rVV10_surroundings": {"the_emptied_site": {"height_above_the_bottom_cation_plane_A": 1.74, "its_nearest_atoms_before_A": "Hf 2.00; Hf 2.13; Hf 2.14; O 2.50; O 2.73; O 2.75; O 2.78; O 2.79", "and_after_A": "O 1.54; O 1.66; Hf 2.14; Hf 2.25; O 2.29; Hf 2.30; O 2.68; O 2.70"}, "electrons_that_the_electrode's_own_atoms_gain_at_the_bottom_and_top_by_Bader": [0.86, 0.02], "cation_planes_from_the_bottom": {"height_A": [0.0, 2.95, 5.89, 8.83, 11.77, 14.69], "cations'_offset_above_their_layer's_anions_A": [-0.17, 0.14, 0.16, 0.18, 0.18, 0.23], "that_offset_in_the_bulk_A": [0.17, 0.17, 0.17, 0.17, 0.17, 0.17], "states_at_the_Fermi_level_per_eV_and_cation": [0.17, 0.0074, 0.00028, 0.00037, 0.0068, 0.14], "cations'_mean_Bader_charge_e": [2.5, 2.65, 2.66, 2.66, 2.66, 2.51], "that_offset_without_the_defect_A": [0.16, 0.18, 0.18, 0.18, 0.18, 0.23], "the_defect's_shift_of_the_bands_against_the_Fermi_level_eV": [-0.12, -0.1, -0.14, -0.07, -0.03, 0.0]}}, "r²SCAN+rVV10_structure": {"formula": "O47Hf24Ru42", "cell_A": [[-3.471, 6.199, 0.0], [-7.237, 0.0, 0.0], [1.621, -1.096, 30.719]], "only_these_atoms_are_printed": "those within 4.5 Å of the defect", "the_emptied_site_x_y_z_A": [-7.49, 0.55, 1.74], "atoms_x_y_z_A": "O -5.40 1.80 -0.98; O -1.38 1.45 -0.75; O -3.00 4.23 -0.58; Hf -6.76 0.25 -0.25; Hf -2.99 0.10 0.02; Hf -4.76 3.44 0.10; Hf -8.48 3.29 0.13; O -6.68 4.23 0.25; O -3.33 2.03 0.70; O -8.60 5.76 0.79; O -4.61 5.64 0.86; O -7.02 1.86 1.07; O -8.85 3.41 2.19; O -4.73 3.48 2.20; O -3.10 0.15 2.29; Hf -3.25 2.12 2.81; Hf -8.40 5.39 2.94; Hf -6.86 2.30 2.99; O -5.25 1.17 3.05; Hf -4.96 5.33 3.06; O -6.73 4.23 3.55; O -1.27 1.27 3.67; O -3.02 5.08 3.75; O -6.54 2.27 5.17; O -5.10 5.41 5.18; Hf -1.16 1.28 5.90"}, "notes_on_the_results": {"doubts": ["The polar offset reversed at cation plane 1, so the energy includes that change in the film itself.", "Atoms near the defect ended up to 1.5 Å from their sites, so the energy includes their moving, and it may be spread over several sites.", "At one face or both, the electrode's atoms moved by a median of up to 0.5 Å against the film, so the energy includes its sliding or rearranging."]}, "run_times": ["r²SCAN+rVV10 relaxation of the film's bulk crystal in VASP (12 atoms): 676 s on 32 vCPUs (AMD EPYC).", "r²SCAN+rVV10, PBEsol, LDA, RPBE, TASK band edges of the film's bulk crystal in VASP (12 atoms): 71 s on 32 vCPUs (AMD EPYC).", "HSE06 band edges of the film's bulk crystal in VASP (12 atoms): 1,942 s on 32 vCPUs (AMD EPYC).", "r²SCAN+rVV10 Berry phases and PBEsol optical permittivity of the film's bulk crystal in VASP (12 atoms): 841 s on 32 vCPUs (AMD EPYC).", "r²SCAN+rVV10 relaxation of an electrode's bulk crystal in VASP (2 atoms): 217 s on 16 vCPUs (AMD EPYC).", "r²SCAN+rVV10 relaxation and single points of a molecule in VASP (2 atoms): 313 s on 16 vCPUs (AMD EPYC).", "search for an interface's structure with the learned potential PET-MAD, 2 runs (78 atoms): 423 to 440 s each on 32 vCPUs (AMD EPYC).", "first relaxation of a capacitor with the learned potential PET-MAD, 5 runs (90 to 114 atoms): 12 to 22 s each on 8 vCPUs (AMD EPYC, Intel Xeon).", "r²SCAN+rVV10 relaxation of a capacitor in VASP, with steps from PET-MAD, 9 runs (90 to 114 atoms): 1,089 to 4,651 s each on 32 vCPUs (AMD EPYC, Intel Xeon).", "search for a defect's site with the learned potential PET-MAD (114 atoms): 248 s on 32 vCPUs (AMD EPYC).", "r²SCAN+rVV10 single point of a capacitor in VASP, with Bader charges by critic2, 2 runs (113 to 114 atoms): 786 to 981 s each on 32 vCPUs (AMD EPYC, Intel Xeon).", "PBEsol, LDA, RPBE single points of a capacitor in VASP, 2 runs (113 to 114 atoms): 890 to 1,389 s each on 32 vCPUs (AMD EPYC).", "PBEsol single point of a capacitor in VASP, 2 runs (113 to 114 atoms): 891 to 1,226 s each on 32 vCPUs (AMD EPYC, Intel Xeon).", "r²SCAN+rVV10 single point of a capacitor with spin in VASP, 2 runs (113 to 114 atoms): 2,342 to 2,853 s each on 32 vCPUs (AMD EPYC, Intel Xeon).", "TASK single point of a capacitor in VASP (114 atoms): 1,049 s on 32 vCPUs (AMD EPYC).", "r²SCAN+rVV10 band edges and Berry phase of a crystal that repeats the film's middle in VASP (12 atoms): 80 s on 32 vCPUs (Intel Xeon)."]}